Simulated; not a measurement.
{"reaction": "V(N(CH3)2)4 + AlH3 → VH(N(CH3)2)3 + AlH2(N(CH3)2)", "what": "Exchange of ligands in the gas: N(CH3)2 on V changes places with H on the Al of AlH3.", "about": "One reaction of two uncharged molecules in the gas. The first is a precursor for atomic layer or chemical vapour deposition, a fragment of one or the product of its earlier exchanges, and the other a co-reactant, etchant, by-product or radical that it may meet. Such reactions run where doses overlap, and are only analogues of those on a surface. The reaction was listed by rule, so the same pair may react faster in another way, and its molecules may never have been made. Each is taken as a monomer, though some, such as BH3 and many of Al's, dimerise. Formulas show which atoms are joined, and no multiple bonds.", "method": {"program": "PySCF 2.15.1, in Gaussian basis sets with density fitting. Elements beyond Kr have scalar-relativistic core potentials, and lighter ones no relativity.", "search": "The learned potential OrbMol-v2 searched each molecule's shapes, conformers and spins. It sought the path from random guesses with the bonds half made, and by drawing the free molecules together, and followed each saddle down on both sides. Isomers of one complex are taken to interconvert freely.", "structures": "The lowest few forms of each molecule and the lowest path's saddles were relaxed in ωB97X-D3(BJ), in def2-TZVP with def2-SVP on C and H. So were that path's intermediates, and the reactants' complex and the deepest one where the potential binds them by over 34 kJ/mol, in one whole spin. That functional also gave the harmonic vibrations (by finite differences), the dipoles, the Mayer bond orders and the Hirshfeld charges, whose free atoms are spherical, spin-restricted Hartree–Fock ones.", "energies": "Single points on those structures in def2-TZVPD, with no counterpoise correction. ωB97M-V is the main method, and each molecule has the spin that is lowest in it. Open shells are unrestricted, and so is a singlet saddle, pair's complex or molecule with a partly filled d shell, where ωB97X-D3(BJ) finds that lower. Those states were tested for stability only in that functional, from which the others start. The d⁰ molecules of Cr, Ru and Os were tested too, unless a doubt says otherwise, but are taken as open shells only where all four functionals prefer that by 8 kJ/mol or more, since exact exchange favours it. Other singlet molecules are restricted and untested. r²SCAN has no exact exchange, and usually puts barriers too low. Spin–orbit coupling is left out, but for the levels of free O, OH and halogen atoms, which are from separate first-order PBE0 runs in our DFT code.", "thermal_terms": "Ideal gases at 1 bar, of rigid rotors with unscaled harmonic vibrations, each in one conformer. The entropy of modes under about 100 cm⁻¹ is damped by Grimme's formula. All the methods share these terms.", "rates": "Transition-state theory from the free reactants over each saddle, with Eckart's tunnelling. That is in series with their meeting, as hard spheres 5 Å across, and with the products' parting, by detailed balance with such a meeting (or for a single product, with its falling apart at kT/h). They're forward rates, in the limit of high pressure, with any complex in a steady state. An error of 10 kJ/mol changes one eightfold at 300 °C. The shared entropies' error can be tenfold too, and isn't in the spread."}, "known_errors": ["Against measurements on small molecules, ωB97M-V missed three of our five marks. Its reaction enthalpies are off by 7 kJ/mol on average (8%) in 27 cases with no transition metal, which passed, and by 20 (24%) in 14 with one, which missed. Its 16 rates of abstraction are off threefold on average, which passed. Its 12 other rates are off twentyfold, and their changes between like cases by 106%, which missed. The worst are its only two of transition metals: Ti(NMe2)4 with NH3 is ten million times too slow, for no known reason, and Fe(CO)4 with H2, which changes spin, 20,000 times too fast. Its 20 activation energies are off by 7 kJ/mol (42%), which missed. In that order CCSD(T), which lacks that Ti case, is off by 6%, 16%, elevenfold, eightfold and 21%. Four more cases have no calculated rate. Nearly all the rates are of silanes and germanes, and none is of Mo, W, Ru, Rh or Ir, nor of an exchange between centres, a silylation, an addition to an oxo or a transfer of O.", "In 47 random cases with a rate, most of them small, a separate search from other random starts gave one over ten times higher in 1 (2%), by 300,000 times, and over ten times lower in 2.", "DFT refines only the potential's lowest saddle for a stage, unless that fails. "], "molecules": {"V(N(CH3)2)4": {"spin": "doublet", "reacting_bonds": ["V–N 1.85 Å, order 0.95"], "charges_e": ["V +0.43"], "dipole_D": 0.0, "symmetry_number": 4}, "AlH3": {"spin": "singlet", "reacting_bonds": ["Al–H 1.59 Å, order 0.95"], "charges_e": ["Al +0.49"], "dipole_D": 0.0, "symmetry_number": 6}, "VH(N(CH3)2)3": {"spin": "doublet", "reacting_bonds": ["V–H 1.66 Å, order 0.94"], "charges_e": ["V +0.36"], "dipole_D": 2.01, "symmetry_number": 1}, "AlH2(N(CH3)2)": {"spin": "singlet", "reacting_bonds": ["Al–N 1.77 Å, order 1.20"], "charges_e": ["Al +0.49"], "dipole_D": 1.06, "symmetry_number": 2}}, "reaction_enthalpy_at_298_K_kJ_mol": {"ωB97M-V": -4.8, "PW6B95-D3(BJ)": -0.4, "PBE0-D3(BJ)": 1.5, "r²SCAN-D4": 2.0, "range": "6.8 kJ/mol, of values near zero", "signs": "too near zero to tell"}, "of_which_zero_point_kJ_mol": 6.0, "reaction_entropy_at_298_K_J_mol_K": 34.7, "ωB97M-V_reaction_free_energy_at_1_bar_kJ_mol": {"100 °C": -18.3, "200 °C": -22.7, "300 °C": -27.2, "400 °C": -31.8}, "paths": [{"whole_spin": "doublet", "tries": 100, "path": "The lowest found. A lower one may exist.", "stages": [{"saddle_between": "the reactants' complex and an intermediate with both the old and the new bonds, by descents in DFT", "imaginary_mode_cm-1": "101i", "enthalpy_over_the_free_reactants_at_298_K_kJ_mol": {"ωB97M-V": -18.0, "PW6B95-D3(BJ)": -21.2, "PBE0-D3(BJ)": -18.8, "r²SCAN-D4": -16.8, "range": "4.4 kJ/mol, 24% of their mean size", "signs": "agree"}, "of_which_zero_point_kJ_mol": 7.5, "entropy_at_298_K_J_mol_K": -133.7, "parting": ["V–N 1.85 Å, order 0.94", "Al–H 1.58 Å, order 0.94"], "forming": ["V–H 4.26 Å, order 0.00", "Al–N 3.55 Å, order 0.04"], "charge_on_the_first_reactants_atoms_e": 0.1, "spin_on_them": 1.0, "structure_Å": "V 0.00 0.00 0.00; C -1.40 1.17 -2.29; H -2.23 0.59 -1.85; H -1.76 2.20 -2.47; H -1.17 0.71 -3.27; N -0.25 1.17 -1.41; C 0.87 1.90 -1.96; H 1.73 1.86 -1.27; H 0.61 2.97 -2.12; H 1.19 1.49 -2.94; C -1.74 -1.44 1.79; H -1.75 -1.03 2.82; H -2.68 -2.01 1.65; H -0.89 -2.13 1.71; N -1.63 -0.38 0.80; C -2.65 0.64 0.97; H -2.49 1.47 0.27; H -2.65 1.05 2.00; H -3.66 0.22 0.78; C 1.95 0.01 2.15; H 1.54 0.06 3.18; H 1.98 -1.05 1.85; H 2.99 0.38 2.20; N 1.16 0.78 1.21; C 1.06 2.18 1.57; H 0.42 2.71 0.85; H 2.06 2.66 1.57; H 0.63 2.31 2.58; C 2.09 -1.67 -1.04; H 2.63 -2.54 -0.63; H 2.63 -0.76 -0.73; H 2.14 -1.73 -2.15; N 0.72 -1.62 -0.56; C -0.05 -2.77 -0.96; H -0.20 -2.84 -2.05; H -1.03 -2.76 -0.44; H 0.43 -3.72 -0.64; Al -2.93 -2.43 -1.78; H -3.87 -1.56 -0.85; H -2.91 -4.00 -1.57; H -2.31 -1.81 -3.09"}, {"no_barrier": "On the potential the free products can fall together into an intermediate with both the old and the new bonds with no barrier. ωB97X-D3(BJ) single points at 23 places on that approach, from +6 to -129 kJ/mol over those molecules in their lowest spins, show none over 4 kJ/mol, though one between two of them wouldn't show, and that functional and basis tend to bind more than ωB97M-V does."}], "lowest_complexes_found": [{"what": "the products' complex", "enthalpy_over_the_free_reactants_at_298_K_kJ_mol": {"ωB97M-V": -145.6, "PW6B95-D3(BJ)": -140.3, "PBE0-D3(BJ)": -134.6, "r²SCAN-D4": -130.0, "range": "15.6 kJ/mol, 11% of their mean size", "signs": "agree"}, "entropy_at_298_K_J_mol_K": -174.6, "parting": ["V–N 2.20 Å, order 0.41", "Al–H 3.96 Å, order 0.00"], "forming": ["V–H 1.65 Å, order 0.91", "Al–N 1.91 Å, order 0.66"], "other_bonds_between_the_two": ["N–Al 1.91 Å, order 0.67"], "charge_on_the_first_reactants_atoms_e": 0.17, "spin_on_them": 1.01}, {"what": "an intermediate with both the old and the new bonds", "enthalpy_over_the_free_reactants_at_298_K_kJ_mol": {"ωB97M-V": -139.2, "PW6B95-D3(BJ)": -146.4, "PBE0-D3(BJ)": -142.0, "r²SCAN-D4": -144.6, "range": "7.2 kJ/mol, 5% of their mean size", "signs": "agree"}, "entropy_at_298_K_J_mol_K": -182.9, "parting": ["V–N 2.06 Å, order 0.55", "Al–H 1.65 Å, order 0.62"], "forming": ["V–H 1.96 Å, order 0.33", "Al–N 1.92 Å, order 0.63"], "other_bonds_between_the_two": ["V–Al 2.83 Å, order 0.21"], "charge_on_the_first_reactants_atoms_e": 0.15, "spin_on_them": 0.98}]}], "rates": {"°C": [100, 200, 300, 400], "log10_rate_constant_cm3_per_molecule_and_s": {"ωB97M-V": [-10.9, -11.3, -11.5, -11.6], "PW6B95-D3(BJ)": [-10.5, -10.9, -11.2, -11.3], "PBE0-D3(BJ)": [-10.8, -11.2, -11.4, -11.5], "r²SCAN-D4": [-11.1, -11.4, -11.6, -11.7], "range": [0.6, 0.5, 0.4, 0.4]}, "ωB97M-V_log10_chance_per_collision": [-1.5, -1.9, -2.2, -2.3], "ωB97M-V_limited_at_300_°C_by": "a saddle", "ωB97M-V_tunnelling_factor_at_the_highest_saddle": [1.0, 1.0, 1.0, 1.0]}, "doubts": ["Some of these results are doubtful; see the notes after them."], "notes_on_the_results": {"doubts": ["Its highest saddle lies below the free reactants in electronic energy, where transition-state theory overstates the rate.", "At 100 °C and 1 bar a complex's free energy in ωB97M-V is 63 kJ/mol under both the free reactants' and the products'. So once collisions have cooled it the pair can be held there, and the products may come far more slowly than this rate, which counts only free reactants."]}, "run_times": ["search over shapes, conformers and spins, with the learned potential OrbMol-v2, 2 runs (29 to 37 atoms): 144 to 221 s each on 16 vCPUs (AMD EPYC).", "ωB97X-D3(BJ) relaxations and vibrations, and single points in four functionals, in PySCF, 2 runs (29 to 37 atoms): 4,720 to 9,527 s each on 16 vCPUs (AMD EPYC).", "search over shapes, conformers and spins, with the learned potential OrbMol-v2, 2 runs (4 to 12 atoms): 13 to 33 s each on 4 vCPUs (AMD EPYC, Intel Xeon).", "ωB97X-D3(BJ) relaxations and vibrations, and single points in four functionals, in PySCF, 2 runs (4 to 12 atoms): 15 to 282 s each on 4 vCPUs (AMD EPYC).", "search for a reaction's path, with the learned potential OrbMol-v2 (41 atoms): 1,492 s on 16 vCPUs (Intel Xeon).", "ωB97X-D3(BJ) single points along a path, and a saddle search from its top, in PySCF (41 atoms): 33,887 s on 32 vCPUs (AMD EPYC).", "ωB97X-D3(BJ) single points along a path, in PySCF (41 atoms): 5,675 s on 32 vCPUs (AMD EPYC).", "ωB97X-D3(BJ) relaxation of a complex, its vibrations, and single points in four functionals, in PySCF, 3 runs (41 atoms): 10,964 to 12,497 s each on 32 vCPUs (AMD EPYC)."]}